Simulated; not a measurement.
{"material": "Fm-3m GeTe(111) on Fm-3m Cs₂SnCl₆(111)", "family": "junctions of semiconductors and insulators", "design": {"substrate": "Cs2SnCl6", "film": "GeTe Fm-3m", "fit": 1}, "method": "One abrupt interface between two stoichiometric slabs in vacuum, at 0 K, with the film strained to the substrate. Indices are on the axes of each space group's standard setting. Each crystal was relaxed beforehand in r²SCAN+rVV10 in VASP. The learned potential PET-MAD ranked its faces and endings, and with D3 chose the arrangement, and but for magnetic metals and some other magnets set the film's thinning and inner displacements and each slab's far face, which DFT holds as they are. r²SCAN+rVV10 in our DFT code (PAW, 480 eV, dipole correction) relaxed up to 6 Å on each side of the interface, and the same atoms of each slab alone, for up to three pairs of endings. The values are those of the pair with the highest work of separation less the cost of its two cuts, which is the potential's less what the bare slabs gain in DFT. Band edges are those of the unstrained bulk crystals in HSE06, plus any spin–orbit shift from r²SCAN in VASP, lined up by the atoms' potentials in each slab's middle, and followed to the interface along any field there.", "check_against_measurements": {"summary": "The valence offsets were compared with published measurements on 103 pairs, whatever face was measured, and the conduction offsets on 40, many of them derived from measured gaps. They were 0.91 and 0.93 eV off (root mean square). Half of the valence offsets were within 0.38 eV, but 19 missed by over 1 eV, and the worst by 3.9 eV. Sorted afterwards, those with a face that is said to be made neutral by a partly filled plane, or with a warning of a field, did no better than predicting no change, and those with a gap of over 6 eV were about 1.2 eV off. The work and the dipole are unchecked. About a fifth of the library was added after this comparison: most of its magnets, ordered alloys and semimetals, every crystal of over 24 atoms, and those with Pr, Nd or a noble gas.", "properties": {"valence offset": {"bar": "missed, with a mean error in a change of 0.92 eV, against a bar of 0.35 and 1.76 for predicting no change", "least_change_taken_as_resolved": "0.95 eV"}, "conduction offset": {"bar": "missed, with a mean error in a change of 0.70 eV, against a bar of 0.35 and 1.42 for predicting no change", "least_change_taken_as_resolved": "0.95 eV"}}}, "known_limit": "Our DFT code often warns that a k-mesh, which is shifted off Γ, lacks the crystal's symmetry. For 107 bulk crystals with that warning, the HSE06 gaps were within 0.1 eV of VASP's. Its effect on the slabs is untested.", "warnings": ["Spin–orbit coupling may close or invert GeTe's gap, which these edges don't allow for, so they may be out by a few tenths of an eV.", "Nothing tests how far the two crystals would react in time, or whether this interface could be grown. Other faces, endings or oxygen contents can give very different values."], "caution": "Some of these results are doubtful; see the notes after them.", "substrate": {"formula": "Cs2SnCl6", "space_group": "Fm-3m", "lattice_lengths_A": [10.288, 10.288, 10.288], "face": "(111)", "cells_in_the_ending": 1, "outer_planes_before_relaxing": "CsCl₃, Sn at 1.5 Å, CsCl₃ at 2.9 Å", "on_the_relaxed_bare_face": "each element's outermost atom lies at a depth of 0.0 Å for Cl, 0.0 Å for Cs and 1.4 Å for Sn", "hse06_gap_eV": 3.92, "r2scan_rvv10_gap_without_spin_orbit_coupling_eV": 3.06, "spin_orbit_coupling_included": true, "bare_ionisation_energy_eV": 7.65, "bare_electron_affinity_eV": 3.73}, "film": {"formula": "GeTe", "space_group": "Fm-3m", "lattice_lengths_A": [5.945, 5.945, 5.945], "face": "(111)", "cells_in_the_ending": 2, "outer_planes_before_relaxing": "Ge, Te₂ at 1.7 Å", "on_the_relaxed_bare_face": "each element's outermost atom lies at a depth of 0.0 Å for Ge and 1.3 Å for Te", "note": "The lattice lengths are the unstrained crystal's, and the bare levels the strained film's.", "hse06_gap_eV": 0.28, "r2scan_rvv10_gap_without_spin_orbit_coupling_eV": 0.12, "spin_orbit_coupling_included": true, "bare_ionisation_energy_eV": 4.43, "bare_electron_affinity_eV": 4.15}, "fit": "6 cells of GeTe(111) on 2 of Cs₂SnCl₆(111), with [1-21] along [10-1], in 91.7 Å² and 156 atoms; the film is strained by −0.1% and −0.1% in the plane and +0.1% along its normal", "values": {"valence_offset_eV": 3.58, "conduction_offset_eV": -0.06, "work_of_separation_J_per_m2": 0.19, "shortest_distance_across_A": 3.44, "interface_dipole_eV": 0.35, "alignment": "between types I and II, as the two conduction edges are nearly level"}, "standard_errors": {"valence_offset_eV": 0.2, "conduction_offset_eV": 0.2, "interface_dipole_eV": 0.2}, "definitions": {"valence_offset_eV": "The film's valence edge less the substrate's.", "conduction_offset_eV": "The film's conduction edge less the substrate's.", "work_of_separation_J_per_m2": "The energy to part the interface into two relaxed slabs, with the film still strained.", "shortest_distance_across_A": "The shortest distance between an atom of the substrate and one of the film.", "interface_dipole_eV": "How far joining raises the film's levels against the substrate's, from where a common vacuum level puts them.", "standard_errors": "Rough allowances for tied endings, a field in a slab, charge in r²SCAN's bands or a semimetal's gap on the k-mesh. They aren't statistical, and leave out the method's own error."}, "search": ["the learned potential PET-MAD, with D3's dispersion, relaxed 32 placings, and has a work of separation of 0.22 J/m² for this one", "Cs₂SnCl₆ ends, before relaxing and in one cell of its face, in CsCl₃, Sn at 1.5 Å, CsCl₃ at 2.9 Å", "GeTe(111) is made neutral by a partly filled outer plane, and ends, before relaxing and in 2 cells of its face, in Ge, Te₂ at 1.7 Å"], "other_endings": [], "bonding": "shortest distance across 3.44 Å (Ge–Cl, the film's atom first); contacts within 1.17 times their covalent radii and 0.7 Å of both atoms' shortest: Ge–Cs 1.1 per nm² at 3.48 Å", "structure": {"cell_A": [[7.274, 0.0, 0.0], [0.0, 12.6, 0.0], [0.0, 0.0, 60.48]], "symbols": "Cs Cl Cl Cl Sn Cl Cl Cl Cs Cs Cl Cl Cl Sn Cl Cl Cl Cs Cs Cl Cl Cl Sn Cl Cl Cl Cs Cs Cl Cl Cl Sn Cl Cl Cl Cs Cs Cl Cl Cl Sn Cl Cl Cl Cs Cs Cl Cl Cl Sn Cl Cl Cl Cs Cs Cl Cl Cl Sn Cl Cl Cl Cs Cs Cl Cl Cl Sn Cl Cl Cl Cs Ge Te Te Ge Ge Te Te Ge Ge Te Te Ge Ge Te Te Ge Ge Te Te Ge Ge Te Te Ge Ge Te Te Ge Ge Te Te Ge Ge Te Te Ge Ge Te Te Ge Ge Te Te Ge Ge Te Te Ge Ge Te Te Ge Ge Te Te Ge Ge Te Te Ge Ge Te Te Ge Ge Te Te Ge Ge Te Te Ge Ge Te Te Ge Ge Te Te Ge Ge Te Te Ge", "substrate_atoms": 72, "positions_from_the_learned_potential_A": [[7.27, 4.2, 6.63], [5.53, 1.0, 6.65], [3.63, 4.29, 6.65], [1.73, 1.01, 6.65], [7.27, 0.0, 8.05], [5.37, 5.3, 9.48], [7.27, 2.0, 9.48], [1.91, 5.3, 9.48], [3.64, 2.1, 9.58], [7.27, 0.0, 12.55], [1.9, 3.1, 12.62], [3.64, 0.1, 12.62], [5.37, 3.1, 12.62], [3.64, 2.1, 14.04], [5.37, 1.1, 15.45], [3.64, 4.1, 15.45], [1.9, 1.1, 15.45], [0.0, 4.2, 15.52], [3.64, 2.1, 18.49], [5.54, 5.2, 18.56], [0.0, 2.2, 18.56], [1.73, 5.2, 18.56], [0.0, 4.2, 19.98], [1.73, 3.2, 21.39], [0.0, 6.2, 21.39], [5.54, 3.2, 21.39], [7.27, 0.0, 21.46], [7.27, 4.18, 24.43], [5.5, 1.05, 24.65], [3.64, 4.2, 24.68], [1.72, 1.06, 24.66], [7.24, 0.01, 26.0], [5.39, 5.33, 27.45], [7.21, 1.98, 27.5], [1.88, 5.32, 27.44], [3.57, 2.11, 27.7], [3.64, 10.5, 6.63], [1.9, 7.3, 6.65], [7.27, 10.59, 6.65], [5.37, 7.31, 6.65], [3.63, 6.3, 8.05], [1.73, 11.6, 9.48], [3.63, 8.3, 9.48], [5.54, 11.6, 9.48], [0.0, 8.4, 9.58], [3.64, 6.3, 12.55], [5.54, 9.4, 12.62], [7.27, 6.4, 12.62], [1.73, 9.4, 12.62], [7.27, 8.4, 14.04], [1.73, 7.4, 15.45], [0.0, 10.4, 15.45], [5.54, 7.4, 15.45], [3.64, 10.5, 15.52], [7.27, 8.4, 18.49], [1.9, 11.5, 18.56], [3.64, 8.5, 18.56], [5.37, 11.5, 18.56], [3.64, 10.5, 19.98], [5.37, 9.5, 21.39], [3.64, 12.5, 21.39], [1.9, 9.5, 21.39], [3.64, 6.3, 21.46], [3.63, 10.51, 24.39], [1.94, 7.19, 24.47], [7.25, 10.7, 24.46], [5.33, 7.2, 24.47], [3.63, 6.26, 26.01], [1.71, 11.56, 27.39], [3.63, 8.33, 27.31], [5.5, 11.53, 27.37], [0.02, 8.4, 26.94], [2.2, 4.12, 53.85], [0.96, 2.02, 52.47], [4.57, 4.11, 52.45], [3.46, 2.02, 50.92], [7.14, 4.1, 50.41], [2.16, 4.11, 48.86], [5.83, 2.01, 48.94], [4.64, 4.11, 47.17], [1.0, 6.21, 47.17], [3.43, 2.01, 45.45], [7.06, 4.11, 45.45], [5.85, 2.01, 43.74], [2.22, 4.11, 43.74], [4.64, 4.11, 42.02], [1.0, 6.21, 42.02], [7.06, 4.11, 40.3], [3.43, 2.01, 40.3], [5.85, 2.01, 38.58], [2.22, 4.11, 38.58], [1.0, 2.01, 36.86], [4.64, 4.11, 36.86], [7.12, 4.11, 35.18], [3.46, 2.01, 35.1], [2.14, 4.09, 33.62], [5.8, 2.01, 33.08], [1.07, 2.03, 31.57], [4.73, 4.11, 31.54], [7.13, 4.15, 30.17], [2.2, 8.32, 53.85], [0.96, 6.22, 52.47], [4.57, 8.31, 52.45], [3.46, 6.22, 50.92], [7.14, 8.3, 50.41], [2.16, 8.31, 48.86], [5.83, 6.21, 48.94], [4.64, 8.31, 47.17], [1.0, 10.41, 47.17], [3.43, 6.21, 45.45], [7.06, 8.31, 45.45], [5.85, 6.21, 43.74], [2.22, 8.31, 43.74], [4.64, 8.31, 42.02], [1.0, 10.41, 42.02], [7.06, 8.31, 40.3], [3.43, 6.21, 40.3], [5.85, 6.21, 38.58], [2.22, 8.31, 38.58], [1.0, 6.21, 36.86], [4.64, 8.31, 36.86], [7.11, 8.31, 35.18], [3.45, 6.2, 35.12], [2.15, 8.31, 33.64], [5.8, 6.2, 33.17], [1.05, 6.21, 31.66], [4.67, 8.31, 31.66], [7.07, 8.3, 30.39], [2.2, 12.52, 53.85], [0.96, 10.42, 52.47], [4.57, 12.51, 52.45], [3.46, 10.42, 50.92], [7.14, 12.5, 50.41], [2.16, 12.51, 48.86], [5.83, 10.41, 48.94], [4.64, 12.51, 47.17], [1.0, 2.01, 47.17], [3.43, 10.41, 45.45], [7.06, 12.51, 45.45], [5.85, 10.41, 43.74], [2.22, 12.51, 43.74], [4.64, 12.51, 42.02], [1.0, 2.01, 42.02], [7.06, 12.51, 40.3], [3.43, 10.41, 40.3], [5.85, 10.41, 38.58], [2.22, 12.51, 38.58], [1.0, 10.41, 36.86], [4.64, 12.51, 36.86], [7.12, 12.51, 35.18], [3.44, 10.41, 35.11], [2.15, 12.51, 33.62], [5.8, 10.43, 33.16], [1.05, 10.39, 31.67], [4.71, 12.51, 31.55], [7.12, 12.48, 30.19]], "relaxed_positions_A": [[7.27, 4.2, 6.63], [5.53, 1.0, 6.65], [3.63, 4.29, 6.65], [1.73, 1.01, 6.65], [7.27, 0.0, 8.05], [5.37, 5.3, 9.48], [7.27, 2.0, 9.48], [1.91, 5.3, 9.48], [3.64, 2.1, 9.58], [7.27, 0.0, 12.55], [1.9, 3.1, 12.62], [3.64, 0.1, 12.62], [5.37, 3.1, 12.62], [3.64, 2.1, 14.04], [5.37, 1.1, 15.45], [3.64, 4.1, 15.45], [1.9, 1.1, 15.45], [0.0, 4.2, 15.52], [3.64, 2.1, 18.49], [5.54, 5.2, 18.56], [0.0, 2.2, 18.56], [1.73, 5.2, 18.56], [0.0, 4.2, 19.98], [1.73, 3.2, 21.39], [0.0, 6.2, 21.39], [5.54, 3.2, 21.39], [7.27, 0.0, 21.46], [7.27, 4.18, 24.47], [5.51, 1.04, 24.61], [3.64, 4.21, 24.64], [1.72, 1.06, 24.63], [7.25, 0.02, 26.0], [5.39, 5.33, 27.41], [7.22, 2.0, 27.47], [1.88, 5.32, 27.41], [3.59, 2.11, 27.68], [3.64, 10.5, 6.63], [1.9, 7.3, 6.65], [7.27, 10.59, 6.65], [5.37, 7.31, 6.65], [3.63, 6.3, 8.05], [1.73, 11.6, 9.48], [3.63, 8.3, 9.48], [5.54, 11.6, 9.48], [0.0, 8.4, 9.58], [3.64, 6.3, 12.55], [5.54, 9.4, 12.62], [7.27, 6.4, 12.62], [1.73, 9.4, 12.62], [7.27, 8.4, 14.04], [1.73, 7.4, 15.45], [0.0, 10.4, 15.45], [5.54, 7.4, 15.45], [3.64, 10.5, 15.52], [7.27, 8.4, 18.49], [1.9, 11.5, 18.56], [3.64, 8.5, 18.56], [5.37, 11.5, 18.56], [3.64, 10.5, 19.98], [5.37, 9.5, 21.39], [3.64, 12.5, 21.39], [1.9, 9.5, 21.39], [3.64, 6.3, 21.46], [3.62, 10.51, 24.43], [1.94, 7.2, 24.45], [7.26, 10.69, 24.46], [5.34, 7.21, 24.46], [3.63, 6.26, 25.98], [1.71, 11.57, 27.37], [3.63, 8.33, 27.28], [5.5, 11.54, 27.35], [0.02, 8.4, 26.96], [2.21, 4.11, 53.78], [0.97, 2.02, 52.41], [4.57, 4.11, 52.39], [3.47, 2.02, 50.85], [7.14, 4.1, 50.34], [2.16, 4.11, 48.79], [5.83, 2.01, 48.88], [4.64, 4.11, 47.11], [1.0, 6.21, 47.11], [3.43, 2.01, 45.39], [7.07, 4.11, 45.39], [5.85, 2.01, 43.67], [2.22, 4.11, 43.67], [4.64, 4.11, 41.95], [1.0, 6.21, 41.95], [7.07, 4.11, 40.23], [3.43, 2.01, 40.23], [5.85, 2.01, 38.51], [2.22, 4.11, 38.51], [1.0, 2.01, 36.79], [4.64, 4.11, 36.79], [7.11, 4.1, 35.11], [3.47, 2.01, 35.05], [2.17, 4.09, 33.59], [5.81, 2.01, 33.08], [1.09, 2.02, 31.56], [4.69, 4.1, 31.53], [7.09, 4.14, 30.24], [2.21, 8.31, 53.78], [0.97, 6.22, 52.41], [4.57, 8.31, 52.39], [3.47, 6.22, 50.85], [7.14, 8.3, 50.34], [2.16, 8.31, 48.79], [5.83, 6.21, 48.88], [4.64, 8.31, 47.11], [1.0, 10.41, 47.11], [3.43, 6.21, 45.39], [7.07, 8.31, 45.39], [5.85, 6.21, 43.67], [2.22, 8.31, 43.67], [4.64, 8.31, 41.95], [1.0, 10.41, 41.95], [7.07, 8.31, 40.23], [3.43, 6.21, 40.23], [5.85, 6.21, 38.51], [2.22, 8.31, 38.51], [1.0, 6.21, 36.79], [4.64, 8.31, 36.79], [7.09, 8.3, 35.11], [3.46, 6.2, 35.07], [2.19, 8.31, 33.62], [5.81, 6.19, 33.14], [1.08, 6.2, 31.64], [4.65, 8.31, 31.63], [7.05, 8.3, 30.44], [2.21, 12.51, 53.78], [0.97, 10.42, 52.41], [4.57, 12.51, 52.39], [3.47, 10.41, 50.85], [7.14, 12.5, 50.34], [2.16, 12.51, 48.79], [5.83, 10.41, 48.88], [4.64, 12.51, 47.11], [1.0, 2.01, 47.11], [3.43, 10.41, 45.39], [7.07, 12.51, 45.39], [5.85, 10.41, 43.67], [2.22, 12.51, 43.67], [4.64, 12.51, 41.95], [1.0, 2.01, 41.95], [7.07, 12.51, 40.23], [3.43, 10.41, 40.23], [5.85, 10.41, 38.51], [2.22, 12.51, 38.51], [1.0, 10.41, 36.79], [4.64, 12.51, 36.79], [7.11, 12.51, 35.11], [3.46, 10.42, 35.07], [2.18, 12.51, 33.59], [5.81, 10.42, 33.14], [1.08, 10.4, 31.64], [4.68, 12.51, 31.54], [7.09, 12.49, 30.26]], "largest_force_eV_per_A": 0.013}, "notes_on_the_results": {"warnings": ["GeTe's bare levels, and so the dipole, are those of its partly filled plane, and may be far from a real surface's. So may the line-up, where the crystals hardly bond.", "In r²SCAN's narrower gaps the two crystals' bands overlap, so charge that passes between them may make the offsets too small."]}, "run_times": ["structure search with the learned potential PET-MAD and D3 (156 atoms): 344 s on 16 vCPUs (AMD EPYC).", "r²SCAN+rVV10 potentials and edges of a bulk crystal in our DFT code, 2 runs (2 to 9 atoms): 3 to 6 s each on 16 vCPUs (AMD EPYC).", "HSE06 band edges of a bulk crystal in our DFT code, 2 runs (2 to 9 atoms): 5 to 10 s each on 16 vCPUs (AMD EPYC).", "r²SCAN+rVV10 relaxation of a slab in our DFT code, 3 runs (72 to 156 atoms): 53 to 453 s each on 16 vCPUs (AMD EPYC, Intel Xeon).", "r²SCAN+rVV10 single point of a slab in our DFT code, 3 runs (72 to 156 atoms): 44 to 487 s each on 16 vCPUs (AMD EPYC, Intel Xeon)."]}